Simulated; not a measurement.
{"series": "Thermal ALD from Ru(C6H6)(chd) and N2H4", "what_changes": "the film or its face", "about": "These values are gathered from the members' own records, and the series may have further members that aren't given here. A pair of members is compared in the methods that have both. The methods disagree on it if two put it in opposite orders, each by more than any stated margin, and it's otherwise too close to tell if one is within that margin. Signs are counted likewise. A percentage is null where the mean size is within the margin. Agreement between methods doesn't show that they're right.", "quantities": [{"quantity": "the lowest temperature at which the film grows, limited or not, in K", "methods_and_checks": ["Our own mean-field simulations of thermal ALD on one face of the film, every 25 °C from 50 to 650 °C, with rate constants from plane-wave DFT: rev-vdW-DF2's structures and vibrations, and each functional's single points. Doses are 10 Pa of the precursor for 2 s and 100 Pa of each co-reactant for 10 s. optB88-vdW is close kin to rev-vdW-DF2, and RPBE has no dispersion, which can give a molecule a false barrier to landing. The model has only the film's own surface and buries free carbon only where a quantity says so, so it can miss the decomposition that ends a real window. It assumes that by-products never return, so that an uphill cycle can run, that a dose of Si or B limits itself, and that just one layer of a compound film can react in a cycle, and mixes freely. It also assumes that H and a co-reactant's own species don't crowd the precursor's, though in DFT's layers they do. Many windows rest on that, so a note gives rev-vdW-DF2's value with shared crowding where it differs. Each cycle has its own list of steps, whose choice can change a carbon-bearing precursor's growth hundreds of times, and decide whether there is any. A full layer can jam, since a step's products need their whole size in it, which can give a false lack of growth. Growth can be very sensitive to those sizes: making one residue 7% smaller cut one cycle's a hundredfold, and giving fragments that differ only in H their own sizes, in place of one, moved some onsets by over 200 K, in several functionals alike. Growth counts as the film's where it's near its composition, the precursor doesn't go on depositing with its residues, and no one foreign solid stays favoured, with over one atom a nm² of its foreign elements on the face, through all the doses (in unlimited growth, the precursor's) of the last cycle, or of most of the last ones where they swing. One usually is after some dose, so a real film may be impure. Growth doesn't count as self-limited where a longer dose of the precursor, or of a co-reactant with Al or Zn, was found to raise the deposit steeply, to several layers. All four functionals put every checked deposition from a halide, a carbonyl or RuO4 too far uphill, by about half of its enthalpy's mean size, so a lack of growth, or etching, may be false even where they agree. This model missed our pass mark against published processes (70% of each outcome right, and temperatures within 50 K, better than guessing their median and 75% in order). So did an earlier version, whose cases guided its changes. It ran at its own doses, on flat faces, and is fitted to no case, but wasn't built blind to any. Growth counted, self-limited or not, at any temperature that the paper tried, unless one foreign solid stayed favoured. The figures are rev-vdW-DF2's. Its new cases are too few for a pass. Of 6 processes that grew the metal, it grew it in 3, but all of those are just old cases with one more dose. In 6 that grew an oxide or a nitride, it grew no metal, but nothing else either. For 7 precursors, its temperatures of decomposition were a mean 219 K from the published ones (42% of the absolute temperature; +162 K with its sign), or 120 K (23%; +40 K) if their carbon can become graphite, against 85 K for guessing their median. Many of the published ones are only upper bounds, and one is disputed. On the old cases, which are no test of the changes, it grew the metal in 19 of the 24 that did (RPBE in 4, and rev-vdW-DF2 in 2 if every adsorbate crowds every other), and wrongly in 3 of the 11 that didn't. It was off by 78 K (16%; +58 K) in 18 lowest reported temperatures of growth, against 47 K for guessing, and by 267 K (50%; +255 K) in 8 of decomposition, or 126 K (24%; +37 K) with graphite, against 86 K. Temperatures outside 50 to 650 °C count as those ends, and without graphite 9 of the 15 precursors didn't decompose below 650 °C. Most of the processes that grew the metal burn the ligands of Ru, Rh or Ir, and none confirms the model's growth from a chloride, or of a silicide or an aluminide. The model also missed our pass mark on published processes for Co, Cu, Ni, Pt, W and four nitrides, with no silicide or aluminide among them. They were listed beforehand, but the model was then changed after runs on closely related cycles, and a few weren't calculated. In rev-vdW-DF2 it grew the metal in 13 of 15 that did (7 if every adsorbate crowds every other, and 4 in RPBE), though two of those were only a Cu precursor's own decomposition. The count stayed at 13 until more of nitrogen's steps were added, which made it 14, but that came after these results had been seen, so the gain is no test. It grew the metal in just 2 of 12 more that had been set aside as poorer tests. It grew a conducting nitride in 2 of 10 that did, and only from 450 °C. Of 28 that gave an oxide, another nitride or nothing, it wrongly grew the conductor in 11 (4 with that crowding), and nothing in 14. With O₂ or O₃ as the only co-reactant, all 12 processes of Co, Cu, Ni and W really gave oxides, but it gave the metal in 7. It was off by a mean 122 K (23% of the absolute temperature; +89 K with its sign) in 11 lowest reported temperatures of growth, most of all on the nitrides, against 79 K for guessing their median. In 11 temperatures of decomposition, many only bounds and none on Cu or Ni, it was off by 264 K (51%; +264 K), or 135 K (26%; +84 K) with graphite, against 66 K. Those figures count as 650 °C the 2 that didn't grow below that, and the 7 that didn't decompose (1 with graphite)."], "members": [{"member": "Ru(0001)", "note": "None up to 923 K in RPBE. Perhaps lower in r²SCAN+rVV10. With shared crowding, 798 K. How much of it would form wasn't calculated. At 375 °C rev-vdW-DF2 favours solid C after Ru(C6H6)(chd), by 0.66 eV an atom. The model keeps such atoms on top, for another dose to remove, so a real film may be less pure, or that solid. The precursor's carbon has no sink in the model's main runs, so any that stays shuts the face, and limits the growth by assumption. A lack of deposition by the precursor alone, or a window's upper end, is therefore no sign that it's stable. In the other limit, if its carbon can also become graphite with no barrier, which may be too easy, the precursor alone first goes on depositing at 50 °C in rev-vdW-DF2. Only bare C atoms and chains become graphite, so any other fragments can jam the face, and delay that by over 100 K. Growth counts as self-limited at 300 to 650 °C in rev-vdW-DF2; 350 to 650 °C in r²SCAN+rVV10; 300 to 650 °C in optB88-vdW, though it's unlimited at a lower temperature. Only thresholds tell the two apart, so it may still rise in step with the dose. ", "rev-vdW-DF2": 623.0, "optB88-vdW": 623.0}, {"member": "Ru(10-11)", "note": "None up to 923 K in RPBE. With shared crowding, 723 K. How much of it would form wasn't calculated. At 375 °C rev-vdW-DF2 favours solid C after Ru(C6H6)(chd), by 0.54 eV an atom. The model keeps such atoms on top, for another dose to remove, so a real film may be less pure, or that solid. At 50 °C in rev-vdW-DF2 the deposit rises in step with the precursor's dose, though the precursor alone deposits almost nothing. That run has only the shared steps, and may crowd the precursor's own O, N or Si differently, so either result may be false. The precursor's carbon has no sink in the model's main runs, so any that stays shuts the face, and limits the growth by assumption. A lack of deposition by the precursor alone, or a window's upper end, is therefore no sign that it's stable. In the other limit, if its carbon can also become graphite with no barrier, which may be too easy, the precursor alone first goes on depositing at 325 °C in rev-vdW-DF2. Only bare C atoms and chains become graphite, so any other fragments can jam the face, and delay that by over 100 K. Growth counts as self-limited at 400 to 650 °C in r²SCAN+rVV10, though it's unlimited at a lower temperature. Only thresholds tell the two apart, so it may still rise in step with the dose. At 375 °C in r²SCAN+rVV10 the cycles don't settle, but swing, and their mean is given. Such swings need the model's uniform layer, and may not be real.", "rev-vdW-DF2": 623.0, "r²SCAN+rVV10": 673.0, "optB88-vdW": 623.0}, {"member": "Ru(10-15)", "note": "With shared crowding, 773 K. The cycles already deposit from 623 K in rev-vdW-DF2 (solid C), 648 K in r²SCAN+rVV10 (solid C) and 598 K in optB88-vdW (solid C), and only the favouring of that solid keeps this from counting. How much of it would form wasn't calculated. In the model all sites are alike, and each fragment and top has the best place that was found, so on this face every site can act as the step's edge, and the terraces have no paths of their own. As the precursor lands, a ligand already lets go of much of its hold on the metal, so its binding includes that, and its first barriers aren't those of the whole molecule. Whether a search finds such a form is partly chance, and can make similar precursors' binding differ by over 2 eV. The precursor's carbon has no sink in the model's main runs, so any that stays shuts the face, and limits the growth by assumption. A lack of deposition by the precursor alone, or a window's upper end, is therefore no sign that it's stable. In the other limit, if its carbon can also become graphite with no barrier, which may be too easy, the precursor alone first goes on depositing at 300 °C in rev-vdW-DF2. Only bare C atoms and chains become graphite, so any other fragments can jam the face, and delay that by over 100 K. Growth counts as self-limited at 500 to 650 °C in RPBE, though it's unlimited at a lower temperature. Only thresholds tell the two apart, so it may still rise in step with the dose. ", "rev-vdW-DF2": 698.0, "r²SCAN+rVV10": 698.0, "optB88-vdW": 673.0, "RPBE": 348.0}]}, {"quantity": "the lowest temperature at which the precursor by itself goes on depositing its metal, or a carbide, nitride, oxide or phosphide of it, in K", "methods_and_checks": ["Our own mean-field simulations of thermal ALD on one face of the film, every 25 °C from 50 to 650 °C, with rate constants from plane-wave DFT: rev-vdW-DF2's structures and vibrations, and each functional's single points. Doses are 10 Pa of the precursor for 2 s and 100 Pa of each co-reactant for 10 s. optB88-vdW is close kin to rev-vdW-DF2, and RPBE has no dispersion, which can give a molecule a false barrier to landing. The model has only the film's own surface and buries free carbon only where a quantity says so, so it can miss the decomposition that ends a real window. It assumes that by-products never return, so that an uphill cycle can run, that a dose of Si or B limits itself, and that just one layer of a compound film can react in a cycle, and mixes freely. It also assumes that H and a co-reactant's own species don't crowd the precursor's, though in DFT's layers they do. Many windows rest on that, so a note gives rev-vdW-DF2's value with shared crowding where it differs. Each cycle has its own list of steps, whose choice can change a carbon-bearing precursor's growth hundreds of times, and decide whether there is any. A full layer can jam, since a step's products need their whole size in it, which can give a false lack of growth. Growth can be very sensitive to those sizes: making one residue 7% smaller cut one cycle's a hundredfold, and giving fragments that differ only in H their own sizes, in place of one, moved some onsets by over 200 K, in several functionals alike. Growth counts as the film's where it's near its composition, the precursor doesn't go on depositing with its residues, and no one foreign solid stays favoured, with over one atom a nm² of its foreign elements on the face, through all the doses (in unlimited growth, the precursor's) of the last cycle, or of most of the last ones where they swing. One usually is after some dose, so a real film may be impure. Growth doesn't count as self-limited where a longer dose of the precursor, or of a co-reactant with Al or Zn, was found to raise the deposit steeply, to several layers. All four functionals put every checked deposition from a halide, a carbonyl or RuO4 too far uphill, by about half of its enthalpy's mean size, so a lack of growth, or etching, may be false even where they agree. This model missed our pass mark against published processes (70% of each outcome right, and temperatures within 50 K, better than guessing their median and 75% in order). So did an earlier version, whose cases guided its changes. It ran at its own doses, on flat faces, and is fitted to no case, but wasn't built blind to any. Growth counted, self-limited or not, at any temperature that the paper tried, unless one foreign solid stayed favoured. The figures are rev-vdW-DF2's. Its new cases are too few for a pass. Of 6 processes that grew the metal, it grew it in 3, but all of those are just old cases with one more dose. In 6 that grew an oxide or a nitride, it grew no metal, but nothing else either. For 7 precursors, its temperatures of decomposition were a mean 219 K from the published ones (42% of the absolute temperature; +162 K with its sign), or 120 K (23%; +40 K) if their carbon can become graphite, against 85 K for guessing their median. Many of the published ones are only upper bounds, and one is disputed. On the old cases, which are no test of the changes, it grew the metal in 19 of the 24 that did (RPBE in 4, and rev-vdW-DF2 in 2 if every adsorbate crowds every other), and wrongly in 3 of the 11 that didn't. It was off by 78 K (16%; +58 K) in 18 lowest reported temperatures of growth, against 47 K for guessing, and by 267 K (50%; +255 K) in 8 of decomposition, or 126 K (24%; +37 K) with graphite, against 86 K. Temperatures outside 50 to 650 °C count as those ends, and without graphite 9 of the 15 precursors didn't decompose below 650 °C. Most of the processes that grew the metal burn the ligands of Ru, Rh or Ir, and none confirms the model's growth from a chloride, or of a silicide or an aluminide. The model also missed our pass mark on published processes for Co, Cu, Ni, Pt, W and four nitrides, with no silicide or aluminide among them. They were listed beforehand, but the model was then changed after runs on closely related cycles, and a few weren't calculated. In rev-vdW-DF2 it grew the metal in 13 of 15 that did (7 if every adsorbate crowds every other, and 4 in RPBE), though two of those were only a Cu precursor's own decomposition. The count stayed at 13 until more of nitrogen's steps were added, which made it 14, but that came after these results had been seen, so the gain is no test. It grew the metal in just 2 of 12 more that had been set aside as poorer tests. It grew a conducting nitride in 2 of 10 that did, and only from 450 °C. Of 28 that gave an oxide, another nitride or nothing, it wrongly grew the conductor in 11 (4 with that crowding), and nothing in 14. With O₂ or O₃ as the only co-reactant, all 12 processes of Co, Cu, Ni and W really gave oxides, but it gave the metal in 7. It was off by a mean 122 K (23% of the absolute temperature; +89 K with its sign) in 11 lowest reported temperatures of growth, most of all on the nitrides, against 79 K for guessing their median. In 11 temperatures of decomposition, many only bounds and none on Cu or Ni, it was off by 264 K (51%; +264 K), or 135 K (26%; +84 K) with graphite, against 66 K. Those figures count as 650 °C the 2 that didn't grow below that, and the 7 that didn't decompose (1 with graphite)."], "members": [{"member": "Ru(0001)", "note": "No temperature can be given in RPBE. Perhaps lower in rev-vdW-DF2, r²SCAN+rVV10 and optB88-vdW. The precursor's carbon has no sink in the model's main runs, so any that stays shuts the face, and limits the growth by assumption. A lack of deposition by the precursor alone, or a window's upper end, is therefore no sign that it's stable. In the other limit, if its carbon can also become graphite with no barrier, which may be too easy, the precursor alone first goes on depositing at 50 °C in rev-vdW-DF2. Only bare C atoms and chains become graphite, so any other fragments can jam the face, and delay that by over 100 K."}, {"member": "Ru(10-11)", "note": "No temperature can be given in rev-vdW-DF2, optB88-vdW and RPBE. At 50 °C in rev-vdW-DF2 the deposit rises in step with the precursor's dose, though the precursor alone deposits almost nothing. That run has only the shared steps, and may crowd the precursor's own O, N or Si differently, so either result may be false. The precursor's carbon has no sink in the model's main runs, so any that stays shuts the face, and limits the growth by assumption. A lack of deposition by the precursor alone, or a window's upper end, is therefore no sign that it's stable. In the other limit, if its carbon can also become graphite with no barrier, which may be too easy, the precursor alone first goes on depositing at 325 °C in rev-vdW-DF2. Only bare C atoms and chains become graphite, so any other fragments can jam the face, and delay that by over 100 K.", "r²SCAN+rVV10": 348.0}, {"member": "Ru(10-15)", "note": "No temperature can be given in rev-vdW-DF2, r²SCAN+rVV10, optB88-vdW and RPBE. In the model all sites are alike, and each fragment and top has the best place that was found, so on this face every site can act as the step's edge, and the terraces have no paths of their own. As the precursor lands, a ligand already lets go of much of its hold on the metal, so its binding includes that, and its first barriers aren't those of the whole molecule. Whether a search finds such a form is partly chance, and can make similar precursors' binding differ by over 2 eV. The precursor's carbon has no sink in the model's main runs, so any that stays shuts the face, and limits the growth by assumption. A lack of deposition by the precursor alone, or a window's upper end, is therefore no sign that it's stable. In the other limit, if its carbon can also become graphite with no barrier, which may be too easy, the precursor alone first goes on depositing at 300 °C in rev-vdW-DF2. Only bare C atoms and chains become graphite, so any other fragments can jam the face, and delay that by over 100 K."}]}, {"quantity": "the lowest temperature at which one dose of the precursor by itself leaves a C atom a nm² in broken ligands, in K", "methods_and_checks": ["Our own mean-field simulations of thermal ALD on one face of the film, every 25 °C from 50 to 650 °C, with rate constants from plane-wave DFT: rev-vdW-DF2's structures and vibrations, and each functional's single points. Doses are 10 Pa of the precursor for 2 s and 100 Pa of each co-reactant for 10 s. optB88-vdW is close kin to rev-vdW-DF2, and RPBE has no dispersion, which can give a molecule a false barrier to landing. The model has only the film's own surface and buries free carbon only where a quantity says so, so it can miss the decomposition that ends a real window. It assumes that by-products never return, so that an uphill cycle can run, that a dose of Si or B limits itself, and that just one layer of a compound film can react in a cycle, and mixes freely. It also assumes that H and a co-reactant's own species don't crowd the precursor's, though in DFT's layers they do. Many windows rest on that, so a note gives rev-vdW-DF2's value with shared crowding where it differs. Each cycle has its own list of steps, whose choice can change a carbon-bearing precursor's growth hundreds of times, and decide whether there is any. A full layer can jam, since a step's products need their whole size in it, which can give a false lack of growth. Growth can be very sensitive to those sizes: making one residue 7% smaller cut one cycle's a hundredfold, and giving fragments that differ only in H their own sizes, in place of one, moved some onsets by over 200 K, in several functionals alike. Growth counts as the film's where it's near its composition, the precursor doesn't go on depositing with its residues, and no one foreign solid stays favoured, with over one atom a nm² of its foreign elements on the face, through all the doses (in unlimited growth, the precursor's) of the last cycle, or of most of the last ones where they swing. One usually is after some dose, so a real film may be impure. Growth doesn't count as self-limited where a longer dose of the precursor, or of a co-reactant with Al or Zn, was found to raise the deposit steeply, to several layers. All four functionals put every checked deposition from a halide, a carbonyl or RuO4 too far uphill, by about half of its enthalpy's mean size, so a lack of growth, or etching, may be false even where they agree. This model missed our pass mark against published processes (70% of each outcome right, and temperatures within 50 K, better than guessing their median and 75% in order). So did an earlier version, whose cases guided its changes. It ran at its own doses, on flat faces, and is fitted to no case, but wasn't built blind to any. Growth counted, self-limited or not, at any temperature that the paper tried, unless one foreign solid stayed favoured. The figures are rev-vdW-DF2's. Its new cases are too few for a pass. Of 6 processes that grew the metal, it grew it in 3, but all of those are just old cases with one more dose. In 6 that grew an oxide or a nitride, it grew no metal, but nothing else either. For 7 precursors, its temperatures of decomposition were a mean 219 K from the published ones (42% of the absolute temperature; +162 K with its sign), or 120 K (23%; +40 K) if their carbon can become graphite, against 85 K for guessing their median. Many of the published ones are only upper bounds, and one is disputed. On the old cases, which are no test of the changes, it grew the metal in 19 of the 24 that did (RPBE in 4, and rev-vdW-DF2 in 2 if every adsorbate crowds every other), and wrongly in 3 of the 11 that didn't. It was off by 78 K (16%; +58 K) in 18 lowest reported temperatures of growth, against 47 K for guessing, and by 267 K (50%; +255 K) in 8 of decomposition, or 126 K (24%; +37 K) with graphite, against 86 K. Temperatures outside 50 to 650 °C count as those ends, and without graphite 9 of the 15 precursors didn't decompose below 650 °C. Most of the processes that grew the metal burn the ligands of Ru, Rh or Ir, and none confirms the model's growth from a chloride, or of a silicide or an aluminide. The model also missed our pass mark on published processes for Co, Cu, Ni, Pt, W and four nitrides, with no silicide or aluminide among them. They were listed beforehand, but the model was then changed after runs on closely related cycles, and a few weren't calculated. In rev-vdW-DF2 it grew the metal in 13 of 15 that did (7 if every adsorbate crowds every other, and 4 in RPBE), though two of those were only a Cu precursor's own decomposition. The count stayed at 13 until more of nitrogen's steps were added, which made it 14, but that came after these results had been seen, so the gain is no test. It grew the metal in just 2 of 12 more that had been set aside as poorer tests. It grew a conducting nitride in 2 of 10 that did, and only from 450 °C. Of 28 that gave an oxide, another nitride or nothing, it wrongly grew the conductor in 11 (4 with that crowding), and nothing in 14. With O₂ or O₃ as the only co-reactant, all 12 processes of Co, Cu, Ni and W really gave oxides, but it gave the metal in 7. It was off by a mean 122 K (23% of the absolute temperature; +89 K with its sign) in 11 lowest reported temperatures of growth, most of all on the nitrides, against 79 K for guessing their median. In 11 temperatures of decomposition, many only bounds and none on Cu or Ni, it was off by 264 K (51%; +264 K), or 135 K (26%; +84 K) with graphite, against 66 K. Those figures count as 650 °C the 2 that didn't grow below that, and the 7 that didn't decompose (1 with graphite)."], "members": [{"member": "Ru(0001)", "note": "None up to 923 K in RPBE. Perhaps lower in rev-vdW-DF2, r²SCAN+rVV10 and optB88-vdW. The precursor's carbon has no sink in the model's main runs, so any that stays shuts the face, and limits the growth by assumption. A lack of deposition by the precursor alone, or a window's upper end, is therefore no sign that it's stable. In the other limit, if its carbon can also become graphite with no barrier, which may be too easy, the precursor alone first goes on depositing at 50 °C in rev-vdW-DF2. Only bare C atoms and chains become graphite, so any other fragments can jam the face, and delay that by over 100 K."}, {"member": "Ru(10-11)", "note": "None up to 923 K in RPBE. Perhaps lower in rev-vdW-DF2, r²SCAN+rVV10 and optB88-vdW. At 50 °C in rev-vdW-DF2 the deposit rises in step with the precursor's dose, though the precursor alone deposits almost nothing. That run has only the shared steps, and may crowd the precursor's own O, N or Si differently, so either result may be false. The precursor's carbon has no sink in the model's main runs, so any that stays shuts the face, and limits the growth by assumption. A lack of deposition by the precursor alone, or a window's upper end, is therefore no sign that it's stable. In the other limit, if its carbon can also become graphite with no barrier, which may be too easy, the precursor alone first goes on depositing at 325 °C in rev-vdW-DF2. Only bare C atoms and chains become graphite, so any other fragments can jam the face, and delay that by over 100 K."}, {"member": "Ru(10-15)", "note": "Perhaps lower in rev-vdW-DF2, r²SCAN+rVV10 and optB88-vdW. In the model all sites are alike, and each fragment and top has the best place that was found, so on this face every site can act as the step's edge, and the terraces have no paths of their own. As the precursor lands, a ligand already lets go of much of its hold on the metal, so its binding includes that, and its first barriers aren't those of the whole molecule. Whether a search finds such a form is partly chance, and can make similar precursors' binding differ by over 2 eV. The precursor's carbon has no sink in the model's main runs, so any that stays shuts the face, and limits the growth by assumption. A lack of deposition by the precursor alone, or a window's upper end, is therefore no sign that it's stable. In the other limit, if its carbon can also become graphite with no barrier, which may be too easy, the precursor alone first goes on depositing at 300 °C in rev-vdW-DF2. Only bare C atoms and chains become graphite, so any other fragments can jam the face, and delay that by over 100 K.", "RPBE": 373.0}]}, {"quantity": "the lowest temperature at which the precursor by itself goes on depositing if its carbon can also become graphite with no barrier, in K", "methods_and_checks": ["Our own mean-field simulations of thermal ALD on one face of the film, every 25 °C from 50 to 650 °C, with rate constants from plane-wave DFT: rev-vdW-DF2's structures and vibrations, and each functional's single points. Doses are 10 Pa of the precursor for 2 s and 100 Pa of each co-reactant for 10 s. optB88-vdW is close kin to rev-vdW-DF2, and RPBE has no dispersion, which can give a molecule a false barrier to landing. The model has only the film's own surface and buries free carbon only where a quantity says so, so it can miss the decomposition that ends a real window. It assumes that by-products never return, so that an uphill cycle can run, that a dose of Si or B limits itself, and that just one layer of a compound film can react in a cycle, and mixes freely. It also assumes that H and a co-reactant's own species don't crowd the precursor's, though in DFT's layers they do. Many windows rest on that, so a note gives rev-vdW-DF2's value with shared crowding where it differs. Each cycle has its own list of steps, whose choice can change a carbon-bearing precursor's growth hundreds of times, and decide whether there is any. A full layer can jam, since a step's products need their whole size in it, which can give a false lack of growth. Growth can be very sensitive to those sizes: making one residue 7% smaller cut one cycle's a hundredfold, and giving fragments that differ only in H their own sizes, in place of one, moved some onsets by over 200 K, in several functionals alike. Growth counts as the film's where it's near its composition, the precursor doesn't go on depositing with its residues, and no one foreign solid stays favoured, with over one atom a nm² of its foreign elements on the face, through all the doses (in unlimited growth, the precursor's) of the last cycle, or of most of the last ones where they swing. One usually is after some dose, so a real film may be impure. Growth doesn't count as self-limited where a longer dose of the precursor, or of a co-reactant with Al or Zn, was found to raise the deposit steeply, to several layers. All four functionals put every checked deposition from a halide, a carbonyl or RuO4 too far uphill, by about half of its enthalpy's mean size, so a lack of growth, or etching, may be false even where they agree. This model missed our pass mark against published processes (70% of each outcome right, and temperatures within 50 K, better than guessing their median and 75% in order). So did an earlier version, whose cases guided its changes. It ran at its own doses, on flat faces, and is fitted to no case, but wasn't built blind to any. Growth counted, self-limited or not, at any temperature that the paper tried, unless one foreign solid stayed favoured. The figures are rev-vdW-DF2's. Its new cases are too few for a pass. Of 6 processes that grew the metal, it grew it in 3, but all of those are just old cases with one more dose. In 6 that grew an oxide or a nitride, it grew no metal, but nothing else either. For 7 precursors, its temperatures of decomposition were a mean 219 K from the published ones (42% of the absolute temperature; +162 K with its sign), or 120 K (23%; +40 K) if their carbon can become graphite, against 85 K for guessing their median. Many of the published ones are only upper bounds, and one is disputed. On the old cases, which are no test of the changes, it grew the metal in 19 of the 24 that did (RPBE in 4, and rev-vdW-DF2 in 2 if every adsorbate crowds every other), and wrongly in 3 of the 11 that didn't. It was off by 78 K (16%; +58 K) in 18 lowest reported temperatures of growth, against 47 K for guessing, and by 267 K (50%; +255 K) in 8 of decomposition, or 126 K (24%; +37 K) with graphite, against 86 K. Temperatures outside 50 to 650 °C count as those ends, and without graphite 9 of the 15 precursors didn't decompose below 650 °C. Most of the processes that grew the metal burn the ligands of Ru, Rh or Ir, and none confirms the model's growth from a chloride, or of a silicide or an aluminide. The model also missed our pass mark on published processes for Co, Cu, Ni, Pt, W and four nitrides, with no silicide or aluminide among them. They were listed beforehand, but the model was then changed after runs on closely related cycles, and a few weren't calculated. In rev-vdW-DF2 it grew the metal in 13 of 15 that did (7 if every adsorbate crowds every other, and 4 in RPBE), though two of those were only a Cu precursor's own decomposition. The count stayed at 13 until more of nitrogen's steps were added, which made it 14, but that came after these results had been seen, so the gain is no test. It grew the metal in just 2 of 12 more that had been set aside as poorer tests. It grew a conducting nitride in 2 of 10 that did, and only from 450 °C. Of 28 that gave an oxide, another nitride or nothing, it wrongly grew the conductor in 11 (4 with that crowding), and nothing in 14. With O₂ or O₃ as the only co-reactant, all 12 processes of Co, Cu, Ni and W really gave oxides, but it gave the metal in 7. It was off by a mean 122 K (23% of the absolute temperature; +89 K with its sign) in 11 lowest reported temperatures of growth, most of all on the nitrides, against 79 K for guessing their median. In 11 temperatures of decomposition, many only bounds and none on Cu or Ni, it was off by 264 K (51%; +264 K), or 135 K (26%; +84 K) with graphite, against 66 K. Those figures count as 650 °C the 2 that didn't grow below that, and the 7 that didn't decompose (1 with graphite)."], "members": [{"member": "Ru(0001)", "note": "No temperature can be given in RPBE. Perhaps lower in rev-vdW-DF2, r²SCAN+rVV10 and optB88-vdW. The precursor's carbon has no sink in the model's main runs, so any that stays shuts the face, and limits the growth by assumption. A lack of deposition by the precursor alone, or a window's upper end, is therefore no sign that it's stable. In the other limit, if its carbon can also become graphite with no barrier, which may be too easy, the precursor alone first goes on depositing at 50 °C in rev-vdW-DF2. Only bare C atoms and chains become graphite, so any other fragments can jam the face, and delay that by over 100 K."}, {"member": "Ru(10-11)", "note": "No temperature can be given in RPBE. At 50 °C in rev-vdW-DF2 the deposit rises in step with the precursor's dose, though the precursor alone deposits almost nothing. That run has only the shared steps, and may crowd the precursor's own O, N or Si differently, so either result may be false. The precursor's carbon has no sink in the model's main runs, so any that stays shuts the face, and limits the growth by assumption. A lack of deposition by the precursor alone, or a window's upper end, is therefore no sign that it's stable. In the other limit, if its carbon can also become graphite with no barrier, which may be too easy, the precursor alone first goes on depositing at 325 °C in rev-vdW-DF2. Only bare C atoms and chains become graphite, so any other fragments can jam the face, and delay that by over 100 K.", "rev-vdW-DF2": 598.0, "r²SCAN+rVV10": 348.0, "optB88-vdW": 573.0}, {"member": "Ru(10-15)", "note": "In the model all sites are alike, and each fragment and top has the best place that was found, so on this face every site can act as the step's edge, and the terraces have no paths of their own. As the precursor lands, a ligand already lets go of much of its hold on the metal, so its binding includes that, and its first barriers aren't those of the whole molecule. Whether a search finds such a form is partly chance, and can make similar precursors' binding differ by over 2 eV. The precursor's carbon has no sink in the model's main runs, so any that stays shuts the face, and limits the growth by assumption. A lack of deposition by the precursor alone, or a window's upper end, is therefore no sign that it's stable. In the other limit, if its carbon can also become graphite with no barrier, which may be too easy, the precursor alone first goes on depositing at 300 °C in rev-vdW-DF2. Only bare C atoms and chains become graphite, so any other fragments can jam the face, and delay that by over 100 K.", "rev-vdW-DF2": 573.0, "r²SCAN+rVV10": 623.0, "optB88-vdW": 573.0, "RPBE": 498.0}]}, {"quantity": "the width of the film's window of self-limited growth up to 400 °C, in K (25 for each temperature in it)", "methods_and_checks": ["Our own mean-field simulations of thermal ALD on one face of the film, every 25 °C from 50 to 650 °C, with rate constants from plane-wave DFT: rev-vdW-DF2's structures and vibrations, and each functional's single points. Doses are 10 Pa of the precursor for 2 s and 100 Pa of each co-reactant for 10 s. optB88-vdW is close kin to rev-vdW-DF2, and RPBE has no dispersion, which can give a molecule a false barrier to landing. The model has only the film's own surface and buries free carbon only where a quantity says so, so it can miss the decomposition that ends a real window. It assumes that by-products never return, so that an uphill cycle can run, that a dose of Si or B limits itself, and that just one layer of a compound film can react in a cycle, and mixes freely. It also assumes that H and a co-reactant's own species don't crowd the precursor's, though in DFT's layers they do. Many windows rest on that, so a note gives rev-vdW-DF2's value with shared crowding where it differs. Each cycle has its own list of steps, whose choice can change a carbon-bearing precursor's growth hundreds of times, and decide whether there is any. A full layer can jam, since a step's products need their whole size in it, which can give a false lack of growth. Growth can be very sensitive to those sizes: making one residue 7% smaller cut one cycle's a hundredfold, and giving fragments that differ only in H their own sizes, in place of one, moved some onsets by over 200 K, in several functionals alike. Growth counts as the film's where it's near its composition, the precursor doesn't go on depositing with its residues, and no one foreign solid stays favoured, with over one atom a nm² of its foreign elements on the face, through all the doses (in unlimited growth, the precursor's) of the last cycle, or of most of the last ones where they swing. One usually is after some dose, so a real film may be impure. Growth doesn't count as self-limited where a longer dose of the precursor, or of a co-reactant with Al or Zn, was found to raise the deposit steeply, to several layers. All four functionals put every checked deposition from a halide, a carbonyl or RuO4 too far uphill, by about half of its enthalpy's mean size, so a lack of growth, or etching, may be false even where they agree. This model missed our pass mark against published processes (70% of each outcome right, and temperatures within 50 K, better than guessing their median and 75% in order). So did an earlier version, whose cases guided its changes. It ran at its own doses, on flat faces, and is fitted to no case, but wasn't built blind to any. Growth counted, self-limited or not, at any temperature that the paper tried, unless one foreign solid stayed favoured. The figures are rev-vdW-DF2's. Its new cases are too few for a pass. Of 6 processes that grew the metal, it grew it in 3, but all of those are just old cases with one more dose. In 6 that grew an oxide or a nitride, it grew no metal, but nothing else either. For 7 precursors, its temperatures of decomposition were a mean 219 K from the published ones (42% of the absolute temperature; +162 K with its sign), or 120 K (23%; +40 K) if their carbon can become graphite, against 85 K for guessing their median. Many of the published ones are only upper bounds, and one is disputed. On the old cases, which are no test of the changes, it grew the metal in 19 of the 24 that did (RPBE in 4, and rev-vdW-DF2 in 2 if every adsorbate crowds every other), and wrongly in 3 of the 11 that didn't. It was off by 78 K (16%; +58 K) in 18 lowest reported temperatures of growth, against 47 K for guessing, and by 267 K (50%; +255 K) in 8 of decomposition, or 126 K (24%; +37 K) with graphite, against 86 K. Temperatures outside 50 to 650 °C count as those ends, and without graphite 9 of the 15 precursors didn't decompose below 650 °C. Most of the processes that grew the metal burn the ligands of Ru, Rh or Ir, and none confirms the model's growth from a chloride, or of a silicide or an aluminide. The model also missed our pass mark on published processes for Co, Cu, Ni, Pt, W and four nitrides, with no silicide or aluminide among them. They were listed beforehand, but the model was then changed after runs on closely related cycles, and a few weren't calculated. In rev-vdW-DF2 it grew the metal in 13 of 15 that did (7 if every adsorbate crowds every other, and 4 in RPBE), though two of those were only a Cu precursor's own decomposition. The count stayed at 13 until more of nitrogen's steps were added, which made it 14, but that came after these results had been seen, so the gain is no test. It grew the metal in just 2 of 12 more that had been set aside as poorer tests. It grew a conducting nitride in 2 of 10 that did, and only from 450 °C. Of 28 that gave an oxide, another nitride or nothing, it wrongly grew the conductor in 11 (4 with that crowding), and nothing in 14. With O₂ or O₃ as the only co-reactant, all 12 processes of Co, Cu, Ni and W really gave oxides, but it gave the metal in 7. It was off by a mean 122 K (23% of the absolute temperature; +89 K with its sign) in 11 lowest reported temperatures of growth, most of all on the nitrides, against 79 K for guessing their median. In 11 temperatures of decomposition, many only bounds and none on Cu or Ni, it was off by 264 K (51%; +264 K), or 135 K (26%; +84 K) with graphite, against 66 K. Those figures count as 650 °C the 2 that didn't grow below that, and the 7 that didn't decompose (1 with graphite)."], "members": [{"member": "Ru(0001)", "note": "With shared crowding, 0 K. The precursor's own deposition leaves 0 K of rev-vdW-DF2's window if its carbon can also become graphite with no barrier. At 375 °C rev-vdW-DF2 favours solid C after Ru(C6H6)(chd), by 0.66 eV an atom. The model keeps such atoms on top, for another dose to remove, so a real film may be less pure, or that solid. The precursor's carbon has no sink in the model's main runs, so any that stays shuts the face, and limits the growth by assumption. A lack of deposition by the precursor alone, or a window's upper end, is therefore no sign that it's stable. In the other limit, if its carbon can also become graphite with no barrier, which may be too easy, the precursor alone first goes on depositing at 50 °C in rev-vdW-DF2. Only bare C atoms and chains become graphite, so any other fragments can jam the face, and delay that by over 100 K. Growth counts as self-limited at 300 to 650 °C in rev-vdW-DF2; 350 to 650 °C in r²SCAN+rVV10; 300 to 650 °C in optB88-vdW, though it's unlimited at a lower temperature. Only thresholds tell the two apart, so it may still rise in step with the dose. ", "rev-vdW-DF2": 75.0, "r²SCAN+rVV10": 25.0, "optB88-vdW": 75.0, "RPBE": 0.0}, {"member": "Ru(10-11)", "note": "With shared crowding, 0 K. The precursor's own deposition leaves 0 K of rev-vdW-DF2's window if its carbon can also become graphite with no barrier. At 375 °C rev-vdW-DF2 favours solid C after Ru(C6H6)(chd), by 0.54 eV an atom. The model keeps such atoms on top, for another dose to remove, so a real film may be less pure, or that solid. At 50 °C in rev-vdW-DF2 the deposit rises in step with the precursor's dose, though the precursor alone deposits almost nothing. That run has only the shared steps, and may crowd the precursor's own O, N or Si differently, so either result may be false. The precursor's carbon has no sink in the model's main runs, so any that stays shuts the face, and limits the growth by assumption. A lack of deposition by the precursor alone, or a window's upper end, is therefore no sign that it's stable. In the other limit, if its carbon can also become graphite with no barrier, which may be too easy, the precursor alone first goes on depositing at 325 °C in rev-vdW-DF2. Only bare C atoms and chains become graphite, so any other fragments can jam the face, and delay that by over 100 K. Growth counts as self-limited at 400 to 650 °C in r²SCAN+rVV10, though it's unlimited at a lower temperature. Only thresholds tell the two apart, so it may still rise in step with the dose. At 375 °C in r²SCAN+rVV10 the cycles don't settle, but swing, and their mean is given. Such swings need the model's uniform layer, and may not be real.", "rev-vdW-DF2": 75.0, "r²SCAN+rVV10": 25.0, "optB88-vdW": 75.0, "RPBE": 0.0}, {"member": "Ru(10-15)", "note": "In the model all sites are alike, and each fragment and top has the best place that was found, so on this face every site can act as the step's edge, and the terraces have no paths of their own. As the precursor lands, a ligand already lets go of much of its hold on the metal, so its binding includes that, and its first barriers aren't those of the whole molecule. Whether a search finds such a form is partly chance, and can make similar precursors' binding differ by over 2 eV. The precursor's carbon has no sink in the model's main runs, so any that stays shuts the face, and limits the growth by assumption. A lack of deposition by the precursor alone, or a window's upper end, is therefore no sign that it's stable. In the other limit, if its carbon can also become graphite with no barrier, which may be too easy, the precursor alone first goes on depositing at 300 °C in rev-vdW-DF2. Only bare C atoms and chains become graphite, so any other fragments can jam the face, and delay that by over 100 K. Growth counts as self-limited at 500 to 650 °C in RPBE, though it's unlimited at a lower temperature. Only thresholds tell the two apart, so it may still rise in step with the dose. ", "rev-vdW-DF2": 0.0, "r²SCAN+rVV10": 0.0, "optB88-vdW": 25.0, "RPBE": 250.0}], "agreement": {"margin": 25.0, "all methods but RPBE": {"on_each_member's_sign": {"agree": 0, "disagree": 0, "too_close_to_tell": 3}, "on_each_pair's_order": {"agree": 0, "disagree": 0, "too_close_to_tell": 3}}, "all methods": {"on_each_member's_sign": {"agree": 0, "disagree": 0, "too_close_to_tell": 3}, "on_each_pair's_order": {"agree": 0, "disagree": 2, "too_close_to_tell": 1}}, "r²SCAN+rVV10 against rev-vdW-DF2": {"on_each_member's_sign": {"agree": 0, "disagree": 0, "too_close_to_tell": 3}, "on_each_pair's_order": {"agree": 0, "disagree": 0, "too_close_to_tell": 3}, "mean_difference": -33.3, "mean_absolute_difference_as_percent_of_the_mean_size": 66.7, "mean_absolute_difference_in_changes_between_members_as_percent_of_their_mean_size": 66.7}, "optB88-vdW against rev-vdW-DF2": {"on_each_member's_sign": {"agree": 2, "disagree": 0, "too_close_to_tell": 1}, "on_each_pair's_order": {"agree": 2, "disagree": 0, "too_close_to_tell": 1}, "mean_difference": 8.33, "mean_absolute_difference_as_percent_of_the_mean_size": 16.7, "mean_absolute_difference_in_changes_between_members_as_percent_of_their_mean_size": 33.3}, "RPBE against rev-vdW-DF2": {"on_each_member's_sign": {"agree": 0, "disagree": 0, "too_close_to_tell": 3}, "on_each_pair's_order": {"agree": 0, "disagree": 2, "too_close_to_tell": 1}, "mean_difference": 33.3, "mean_absolute_difference_as_percent_of_the_mean_size": 266.7, "mean_absolute_difference_in_changes_between_members_as_percent_of_their_mean_size": 433.3}}}]}